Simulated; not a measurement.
{"material": "P6₃/mmc MoS₂(0001) on C2/m AlWO₄(20-1)", "family": "junctions of semiconductors and insulators", "design": {"substrate": "AlWO4", "film": "MoS2", "fit": 1}, "method": "One abrupt interface between two stoichiometric slabs in vacuum, at 0 K, with the film strained to the substrate. Indices are on the axes of each space group's standard setting. Each crystal was relaxed beforehand in r²SCAN+rVV10 in VASP. The learned potential PET-MAD ranked its faces and endings, and with D3 chose the arrangement, and but for magnetic metals and some other magnets set the film's thinning and inner displacements and each slab's far face, which DFT holds as they are. r²SCAN+rVV10 in our DFT code (PAW, 480 eV, dipole correction) relaxed up to 6 Å on each side of the interface, and the same atoms of each slab alone, for up to three pairs of endings. The values are those of the pair with the highest work of separation less the cost of its two cuts, which is the potential's less what the bare slabs gain in DFT. Band edges are those of the unstrained bulk crystals in HSE06, plus any spin–orbit shift from r²SCAN in VASP, lined up by the atoms' potentials in each slab's middle, and followed to the interface along any field there.", "check_against_measurements": {"summary": "The valence offsets were compared with published measurements on 103 pairs, whatever face was measured, and the conduction offsets on 40, many of them derived from measured gaps. They were 0.91 and 0.93 eV off (root mean square). Half of the valence offsets were within 0.38 eV, but 19 missed by over 1 eV, and the worst by 3.9 eV. Sorted afterwards, those with a face that is said to be made neutral by a partly filled plane, or with a warning of a field, did no better than predicting no change, and those with a gap of over 6 eV were about 1.2 eV off. The work and the dipole are unchecked. About a fifth of the library was added after this comparison: most of its magnets, ordered alloys and semimetals, every crystal of over 24 atoms, and those with Pr, Nd or a noble gas.", "properties": {"valence offset": {"bar": "missed, with a mean error in a change of 0.92 eV, against a bar of 0.35 and 1.76 for predicting no change", "least_change_taken_as_resolved": "0.95 eV"}, "conduction offset": {"bar": "missed, with a mean error in a change of 0.70 eV, against a bar of 0.35 and 1.42 for predicting no change", "least_change_taken_as_resolved": "0.95 eV"}}}, "warnings": ["Nothing tests how far the two crystals would react in time, or whether this interface could be grown. Other faces, endings or oxygen contents can give very different values."], "caution": "Some of these results are doubtful; see the notes after them.", "substrate": {"formula": "AlWO4", "space_group": "C2/m", "lattice_lengths_A": [9.084, 5.71, 4.547], "face": "(20-1)", "cells_in_the_ending": 1, "outer_planes_before_relaxing": "O₂, Al₂W₂O₄ at 1.5 Å, O₂ at 2.9 Å", "on_the_relaxed_bare_face": "each element's outermost atom lies at a depth of 0.0 Å for O, 1.4 Å for W and 1.5 Å for Al", "hse06_gap_eV": 2.33, "r2scan_rvv10_gap_without_spin_orbit_coupling_eV": 1.41, "spin_orbit_coupling_included": true, "bare_ionisation_energy_eV": 7.6, "bare_electron_affinity_eV": 5.27}, "film": {"formula": "MoS2", "space_group": "P6_3/mmc", "lattice_lengths_A": [3.175, 3.175, 12.402], "face": "(0001)", "cells_in_the_ending": 1, "outer_planes_before_relaxing": "S, Mo at 1.6 Å", "on_the_relaxed_bare_face": "each element's outermost atom lies at a depth of 0.0 Å for S and 1.5 Å for Mo", "note": "The lattice lengths are the unstrained crystal's, and the bare levels the strained film's.", "hse06_gap_eV": 1.45, "r2scan_rvv10_gap_without_spin_orbit_coupling_eV": 1.01, "spin_orbit_coupling_included": true, "bare_ionisation_energy_eV": 5.8, "bare_electron_affinity_eV": 4.35}, "fit": "8 cells of MoS₂(0001) on 2 of AlWO₄(20-1), with [1-100] along [010], in 71.9 Å² and 264 atoms; the film is strained by +3.8% and −0.8% in the plane and −0.2% along its normal", "values": {"valence_offset_eV": 1.68, "conduction_offset_eV": 0.79, "work_of_separation_J_per_m2": 0.32, "shortest_distance_across_A": 2.96, "interface_dipole_eV": -0.13, "alignment": "staggered (type II), with the lower conduction edge in AlWO₄ and the higher valence edge in MoS₂"}, "standard_errors": {}, "definitions": {"valence_offset_eV": "The film's valence edge less the substrate's.", "conduction_offset_eV": "The film's conduction edge less the substrate's.", "work_of_separation_J_per_m2": "The energy to part the interface into two relaxed slabs, with the film still strained.", "shortest_distance_across_A": "The shortest distance between an atom of the substrate and one of the film.", "interface_dipole_eV": "How far joining raises the film's levels against the substrate's, from where a common vacuum level puts them."}, "search": ["the learned potential PET-MAD, with D3's dispersion, relaxed 32 placings, and has a work of separation of 0.34 J/m² for this one", "AlWO₄ ends, before relaxing and in one cell of its face, in O₂, Al₂W₂O₄ at 1.5 Å, O₂ at 2.9 Å", "MoS₂ ends, before relaxing and in one cell of its face, in S, Mo at 1.6 Å"], "other_endings": [], "bonding": "shortest distance across 2.96 Å (S–O, the film's atom first); contacts within 1.17 times their covalent radii and 0.7 Å of both atoms' shortest: none", "structure": {"cell_A": [[5.71, 0.0, 0.0], [0.0, 12.6, 0.0], [0.0, 0.0, 60.48]], "symbols": "O O Al O O W W O O Al O O O O Al O O W W O O Al O O O O Al O O W W O O Al O O O O Al O O W W O O Al O O O O Al O O W W O O Al O O O O Al O O W W O O Al O O O O Al O O W W O O Al O O O O Al O O W W O O Al O O O O Al O O W W O O Al O O O O Al O O W W O O Al O O O O Al O O W W O O Al O O O O Al O O W W O O Al O O O O Al O O W W O O Al O O O O Al O O W W O O Al O O S Mo S S Mo S S Mo S S Mo S S Mo S S Mo S S Mo S S Mo S S Mo S S Mo S S Mo S S Mo S S Mo S S Mo S S Mo S S Mo S S Mo S S Mo S S Mo S S Mo S S Mo S S Mo S S Mo S S Mo S S Mo S S Mo S S Mo S S Mo S S Mo S S Mo S S Mo S S Mo S", "substrate_atoms": 168, "positions_from_the_learned_potential_A": [[2.86, 6.33, 6.89], [5.71, 6.24, 7.14], [5.71, 3.15, 8.47], [4.25, 4.3, 8.26], [1.46, 4.3, 8.26], [4.19, 6.26, 8.28], [1.53, 6.26, 8.28], [4.3, 1.93, 8.27], [1.41, 1.94, 8.27], [2.85, 3.08, 8.63], [5.71, 6.3, 9.64], [2.85, 6.25, 9.76], [5.71, 3.16, 10.24], [2.86, 3.11, 10.41], [2.85, 0.03, 11.56], [1.39, 1.23, 11.66], [4.32, 1.22, 11.66], [1.3, 3.13, 11.73], [4.41, 3.13, 11.73], [4.31, 5.04, 11.66], [1.4, 5.04, 11.66], [2.85, 6.24, 11.77], [2.85, 3.15, 13.01], [5.71, 3.11, 13.19], [2.85, 0.01, 13.5], [2.85, 6.27, 13.68], [2.85, 3.17, 14.88], [1.41, 4.39, 14.98], [4.3, 4.39, 14.98], [1.3, 6.29, 14.98], [4.41, 6.29, 14.98], [1.45, 1.89, 14.99], [4.26, 1.89, 14.99], [5.71, 3.11, 15.09], [2.85, 6.3, 16.28], [5.71, 6.27, 16.47], [2.85, 3.16, 16.77], [5.71, 3.13, 16.96], [5.71, 0.02, 18.15], [4.26, 1.24, 18.25], [1.45, 1.24, 18.25], [4.16, 3.14, 18.26], [1.55, 3.14, 18.26], [1.45, 5.04, 18.26], [4.26, 5.04, 18.26], [5.71, 6.26, 18.36], [5.71, 3.15, 19.56], [2.85, 3.12, 19.74], [5.71, 0.01, 20.05], [5.71, 6.28, 20.23], [5.71, 3.17, 21.43], [4.26, 4.39, 21.53], [1.45, 4.39, 21.53], [4.16, 6.29, 21.53], [1.55, 6.29, 21.53], [4.3, 1.89, 21.54], [1.41, 1.89, 21.54], [2.85, 3.11, 21.64], [2.85, 0.01, 22.83], [2.85, 6.27, 23.02], [5.71, 3.17, 23.32], [2.85, 3.13, 23.51], [2.85, 0.04, 24.74], [1.4, 1.24, 24.85], [4.31, 1.24, 24.85], [1.3, 3.15, 24.79], [4.41, 3.15, 24.79], [4.32, 5.05, 24.85], [1.39, 5.05, 24.85], [2.85, 6.26, 24.95], [2.86, 3.17, 26.11], [5.71, 3.11, 26.28], [2.85, 0.03, 26.72], [2.86, 6.28, 26.86], [2.85, 3.2, 27.9], [1.4, 4.35, 28.24], [4.3, 4.34, 28.26], [1.32, 6.31, 28.21], [4.38, 6.31, 28.2], [1.47, 1.97, 28.27], [4.24, 1.97, 28.25], [5.71, 3.12, 28.06], [5.71, 0.03, 29.35], [5.71, 6.28, 29.61], [0.0, 0.03, 6.89], [2.85, 12.54, 7.14], [2.85, 9.45, 8.47], [1.39, 10.6, 8.26], [4.32, 10.61, 8.26], [1.33, 12.56, 8.28], [4.38, 12.56, 8.28], [1.45, 8.23, 8.27], [4.26, 8.24, 8.27], [5.71, 9.38, 8.63], [2.85, 12.6, 9.64], [5.71, 12.55, 9.76], [2.85, 9.46, 10.24], [0.0, 9.41, 10.41], [5.71, 6.33, 11.56], [4.24, 7.53, 11.66], [1.47, 7.52, 11.66], [4.15, 9.43, 11.73], [1.56, 9.43, 11.73], [1.46, 11.34, 11.66], [4.25, 11.34, 11.66], [5.71, 12.54, 11.77], [5.71, 9.45, 13.01], [2.85, 9.41, 13.19], [5.71, 6.31, 13.5], [5.71, 12.57, 13.68], [5.71, 9.47, 14.88], [4.26, 10.69, 14.98], [1.45, 10.69, 14.98], [4.16, 12.59, 14.98], [1.55, 12.59, 14.98], [4.3, 8.19, 14.99], [1.41, 8.19, 14.99], [2.85, 9.41, 15.09], [5.71, 12.6, 16.28], [2.85, 12.57, 16.47], [5.71, 9.46, 16.77], [2.85, 9.43, 16.96], [2.85, 6.32, 18.15], [1.41, 7.54, 18.25], [4.3, 7.54, 18.25], [1.3, 9.44, 18.26], [4.41, 9.44, 18.26], [4.3, 11.34, 18.26], [1.41, 11.34, 18.26], [2.85, 12.56, 18.36], [2.85, 9.45, 19.56], [5.71, 9.42, 19.74], [2.85, 6.31, 20.05], [2.85, 12.58, 20.23], [2.85, 9.47, 21.43], [1.41, 10.69, 21.53], [4.3, 10.69, 21.53], [1.3, 12.59, 21.53], [4.41, 12.59, 21.53], [1.45, 8.19, 21.54], [4.26, 8.19, 21.54], [5.71, 9.41, 21.64], [5.71, 6.31, 22.83], [5.71, 12.57, 23.02], [2.85, 9.47, 23.32], [5.71, 9.43, 23.51], [5.71, 6.34, 24.74], [4.25, 7.54, 24.85], [1.46, 7.54, 24.85], [4.16, 9.45, 24.79], [1.56, 9.45, 24.79], [1.47, 11.35, 24.85], [4.24, 11.35, 24.86], [5.71, 12.56, 24.94], [0.0, 9.47, 26.1], [2.85, 9.42, 26.28], [0.0, 6.33, 26.72], [0.0, 12.58, 26.86], [0.0, 9.49, 27.89], [4.26, 10.64, 28.25], [1.45, 10.65, 28.24], [4.17, 0.01, 28.21], [1.53, 0.01, 28.2], [4.32, 8.27, 28.25], [1.39, 8.27, 28.26], [2.85, 9.42, 28.06], [2.85, 6.33, 29.35], [2.85, 12.55, 29.61], [0.49, 8.48, 53.59], [1.46, 6.9, 52.05], [0.49, 8.48, 50.5], [1.46, 6.9, 47.45], [0.49, 8.48, 45.91], [1.46, 6.9, 44.36], [0.49, 8.48, 41.26], [1.46, 6.9, 39.72], [0.49, 8.48, 38.17], [1.46, 6.93, 35.14], [0.5, 8.5, 33.59], [1.47, 6.93, 32.06], [0.49, 11.63, 53.59], [1.46, 10.05, 52.05], [0.49, 11.63, 50.5], [1.46, 10.05, 47.45], [0.49, 11.63, 45.91], [1.46, 10.05, 44.36], [0.49, 11.63, 41.26], [1.46, 10.06, 39.72], [0.49, 11.63, 38.17], [1.47, 10.08, 35.13], [0.5, 11.65, 33.6], [1.47, 10.08, 32.04], [3.35, 10.05, 53.59], [4.31, 8.48, 52.05], [3.35, 10.05, 50.5], [4.31, 8.48, 47.45], [3.35, 10.05, 45.91], [4.31, 8.48, 44.36], [3.35, 10.05, 41.26], [4.31, 8.48, 39.72], [3.35, 10.05, 38.17], [4.32, 8.5, 35.13], [3.36, 10.07, 33.59], [4.32, 8.5, 32.04], [0.49, 2.18, 53.59], [1.46, 0.6, 52.05], [0.49, 2.18, 50.5], [1.46, 0.6, 47.45], [0.49, 2.18, 45.91], [1.46, 0.6, 44.36], [0.49, 2.18, 41.26], [1.46, 0.6, 39.72], [0.49, 2.18, 38.17], [1.46, 0.63, 35.14], [0.5, 2.21, 33.6], [1.46, 0.64, 32.07], [3.35, 0.6, 53.59], [4.31, 11.63, 52.05], [3.35, 0.6, 50.5], [4.31, 11.63, 47.45], [3.35, 0.6, 45.91], [4.31, 11.63, 44.36], [3.35, 0.6, 41.26], [4.31, 11.63, 39.72], [3.35, 0.6, 38.17], [4.32, 11.65, 35.14], [3.36, 0.63, 33.59], [4.33, 11.65, 32.06], [0.49, 5.33, 53.59], [1.46, 3.75, 52.05], [0.49, 5.33, 50.5], [1.46, 3.75, 47.45], [0.49, 5.33, 45.91], [1.46, 3.75, 44.36], [0.49, 5.33, 41.26], [1.46, 3.75, 39.72], [0.49, 5.33, 38.17], [1.46, 3.78, 35.14], [0.5, 5.35, 33.59], [1.46, 3.78, 32.04], [3.35, 3.75, 53.59], [4.31, 2.18, 52.05], [3.35, 3.75, 50.5], [4.31, 2.18, 47.45], [3.35, 3.75, 45.91], [4.31, 2.18, 44.36], [3.35, 3.75, 41.26], [4.31, 2.18, 39.72], [3.35, 3.75, 38.17], [4.31, 2.21, 35.14], [3.35, 3.77, 33.59], [4.32, 2.2, 32.04], [3.35, 6.9, 53.59], [4.31, 5.33, 52.05], [3.35, 6.9, 50.5], [4.31, 5.33, 47.45], [3.35, 6.9, 45.91], [4.31, 5.33, 44.36], [3.35, 6.9, 41.26], [4.31, 5.33, 39.72], [3.35, 6.9, 38.17], [4.32, 5.35, 35.14], [3.36, 6.92, 33.59], [4.31, 5.34, 32.06]], "relaxed_positions_A": [[2.86, 6.33, 6.89], [5.71, 6.24, 7.14], [5.71, 3.15, 8.47], [4.25, 4.3, 8.26], [1.46, 4.3, 8.26], [4.19, 6.26, 8.28], [1.53, 6.26, 8.28], [4.3, 1.93, 8.27], [1.41, 1.94, 8.27], [2.85, 3.08, 8.63], [5.71, 6.3, 9.64], [2.85, 6.25, 9.76], [5.71, 3.16, 10.24], [2.86, 3.11, 10.41], [2.85, 0.03, 11.56], [1.39, 1.23, 11.66], [4.32, 1.22, 11.66], [1.3, 3.13, 11.73], [4.41, 3.13, 11.73], [4.31, 5.04, 11.66], [1.4, 5.04, 11.66], [2.85, 6.24, 11.77], [2.85, 3.15, 13.01], [5.71, 3.11, 13.19], [2.85, 0.01, 13.5], [2.85, 6.27, 13.68], [2.85, 3.17, 14.88], [1.41, 4.39, 14.98], [4.3, 4.39, 14.98], [1.3, 6.29, 14.98], [4.41, 6.29, 14.98], [1.45, 1.89, 14.99], [4.26, 1.89, 14.99], [5.71, 3.11, 15.09], [2.85, 6.3, 16.28], [5.71, 6.27, 16.47], [2.85, 3.16, 16.77], [5.71, 3.13, 16.96], [5.71, 0.02, 18.15], [4.26, 1.24, 18.25], [1.45, 1.24, 18.25], [4.16, 3.14, 18.26], [1.55, 3.14, 18.26], [1.45, 5.04, 18.26], [4.26, 5.04, 18.26], [5.71, 6.26, 18.36], [5.71, 3.15, 19.56], [2.85, 3.12, 19.74], [5.71, 0.01, 20.05], [5.71, 6.28, 20.23], [5.71, 3.17, 21.43], [4.26, 4.39, 21.53], [1.45, 4.39, 21.53], [4.16, 6.29, 21.53], [1.55, 6.29, 21.53], [4.3, 1.89, 21.54], [1.41, 1.89, 21.54], [2.85, 3.11, 21.64], [2.85, 0.01, 22.83], [2.85, 6.27, 23.02], [5.71, 3.17, 23.32], [2.85, 3.13, 23.51], [2.85, 0.02, 24.76], [1.41, 1.25, 24.83], [4.3, 1.25, 24.83], [1.3, 3.15, 24.79], [4.41, 3.14, 24.79], [4.31, 5.04, 24.84], [1.4, 5.04, 24.84], [2.86, 6.27, 24.96], [2.86, 3.16, 26.08], [5.71, 3.12, 26.28], [2.85, 0.03, 26.7], [2.86, 6.3, 26.84], [2.86, 3.28, 27.89], [1.43, 4.41, 28.17], [4.29, 4.41, 28.18], [1.32, 6.4, 28.2], [4.41, 6.4, 28.2], [1.47, 2.04, 28.26], [4.24, 2.04, 28.26], [5.71, 3.22, 28.07], [5.7, 0.18, 29.37], [5.72, 6.04, 29.57], [0.0, 0.03, 6.89], [2.85, 12.54, 7.14], [2.85, 9.45, 8.47], [1.39, 10.6, 8.26], [4.32, 10.61, 8.26], [1.33, 12.56, 8.28], [4.38, 12.56, 8.28], [1.45, 8.23, 8.27], [4.26, 8.24, 8.27], [5.71, 9.38, 8.63], [2.85, 12.6, 9.64], [5.71, 12.55, 9.76], [2.85, 9.46, 10.24], [0.0, 9.41, 10.41], [5.71, 6.33, 11.56], [4.24, 7.53, 11.66], [1.47, 7.52, 11.66], [4.15, 9.43, 11.73], [1.56, 9.43, 11.73], [1.46, 11.34, 11.66], [4.25, 11.34, 11.66], [5.71, 12.54, 11.77], [5.71, 9.45, 13.01], [2.85, 9.41, 13.19], [5.71, 6.31, 13.5], [5.71, 12.57, 13.68], [5.71, 9.47, 14.88], [4.26, 10.69, 14.98], [1.45, 10.69, 14.98], [4.16, 12.59, 14.98], [1.55, 12.59, 14.98], [4.3, 8.19, 14.99], [1.41, 8.19, 14.99], [2.85, 9.41, 15.09], [5.71, 12.6, 16.28], [2.85, 12.57, 16.47], [5.71, 9.46, 16.77], [2.85, 9.43, 16.96], [2.85, 6.32, 18.15], [1.41, 7.54, 18.25], [4.3, 7.54, 18.25], [1.3, 9.44, 18.26], [4.41, 9.44, 18.26], [4.3, 11.34, 18.26], [1.41, 11.34, 18.26], [2.85, 12.56, 18.36], [2.85, 9.45, 19.56], [5.71, 9.42, 19.74], [2.85, 6.31, 20.05], [2.85, 12.58, 20.23], [2.85, 9.47, 21.43], [1.41, 10.69, 21.53], [4.3, 10.69, 21.53], [1.3, 12.59, 21.53], [4.41, 12.59, 21.53], [1.45, 8.19, 21.54], [4.26, 8.19, 21.54], [5.71, 9.41, 21.64], [5.71, 6.31, 22.83], [5.71, 12.57, 23.02], [2.85, 9.47, 23.32], [5.71, 9.43, 23.51], [5.71, 6.32, 24.75], [4.27, 7.55, 24.82], [1.45, 7.55, 24.83], [4.16, 9.45, 24.79], [1.55, 9.45, 24.79], [1.45, 11.34, 24.84], [4.26, 11.34, 24.84], [5.71, 12.57, 24.96], [0.0, 9.46, 26.08], [2.85, 9.42, 26.28], [0.01, 6.33, 26.7], [-0.01, 12.6, 26.84], [0.0, 9.58, 27.89], [4.28, 10.71, 28.18], [1.43, 10.71, 28.17], [4.16, 0.1, 28.21], [1.54, 0.1, 28.21], [4.33, 8.34, 28.25], [1.39, 8.34, 28.26], [2.85, 9.53, 28.07], [2.86, 6.47, 29.37], [2.85, 12.32, 29.57], [0.47, 8.5, 53.65], [1.43, 6.93, 52.11], [0.47, 8.5, 50.56], [1.43, 6.93, 47.51], [0.47, 8.5, 45.97], [1.43, 6.93, 44.42], [0.46, 8.5, 41.32], [1.43, 6.93, 39.78], [0.47, 8.5, 38.24], [1.45, 6.93, 35.14], [0.5, 8.51, 33.6], [1.46, 6.93, 32.08], [0.47, 11.65, 53.65], [1.43, 10.08, 52.11], [0.47, 11.65, 50.56], [1.43, 10.08, 47.51], [0.47, 11.65, 45.97], [1.43, 10.08, 44.42], [0.46, 11.65, 41.32], [1.43, 10.08, 39.78], [0.47, 11.65, 38.24], [1.47, 10.08, 35.14], [0.5, 11.66, 33.6], [1.46, 10.08, 32.05], [3.32, 10.08, 53.65], [4.28, 8.5, 52.11], [3.32, 10.08, 50.56], [4.28, 8.5, 47.51], [3.32, 10.08, 45.97], [4.28, 8.5, 44.42], [3.32, 10.08, 41.32], [4.28, 8.5, 39.78], [3.32, 10.08, 38.24], [4.31, 8.5, 35.14], [3.36, 10.08, 33.6], [4.31, 8.5, 32.05], [0.47, 2.2, 53.65], [1.43, 0.62, 52.11], [0.47, 2.2, 50.56], [1.43, 0.63, 47.51], [0.47, 2.2, 45.97], [1.43, 0.63, 44.42], [0.46, 2.2, 41.32], [1.43, 0.63, 39.78], [0.47, 2.2, 38.24], [1.47, 0.63, 35.14], [0.5, 2.21, 33.6], [1.47, 0.64, 32.08], [3.32, 0.63, 53.65], [4.28, 11.65, 52.11], [3.32, 0.63, 50.56], [4.28, 11.65, 47.51], [3.32, 0.63, 45.97], [4.28, 11.65, 44.42], [3.32, 0.63, 41.32], [4.28, 11.65, 39.78], [3.32, 0.63, 38.24], [4.32, 11.65, 35.14], [3.36, 0.63, 33.6], [4.33, 11.65, 32.07], [0.47, 5.35, 53.65], [1.43, 3.78, 52.11], [0.47, 5.35, 50.56], [1.43, 3.78, 47.51], [0.47, 5.35, 45.97], [1.43, 3.78, 44.42], [0.46, 5.35, 41.32], [1.43, 3.78, 39.78], [0.47, 5.35, 38.24], [1.45, 3.78, 35.14], [0.49, 5.36, 33.6], [1.45, 3.78, 32.05], [3.32, 3.78, 53.65], [4.28, 2.2, 52.11], [3.32, 3.78, 50.56], [4.28, 2.2, 47.51], [3.32, 3.78, 45.97], [4.28, 2.2, 44.42], [3.32, 3.78, 41.32], [4.28, 2.2, 39.78], [3.32, 3.78, 38.24], [4.32, 2.2, 35.14], [3.35, 3.78, 33.6], [4.31, 2.2, 32.05], [3.32, 6.93, 53.65], [4.28, 5.35, 52.11], [3.32, 6.93, 50.56], [4.28, 5.35, 47.51], [3.32, 6.93, 45.97], [4.28, 5.35, 44.42], [3.32, 6.93, 41.32], [4.28, 5.35, 39.78], [3.32, 6.93, 38.24], [4.31, 5.35, 35.15], [3.35, 6.93, 33.6], [4.3, 5.35, 32.07]], "largest_force_eV_per_A": 0.041}, "notes_on_the_results": {"warnings": ["Alone, the slab of AlWO₄ has states deep in its gap, as a face that isn't fully reconstructed does. Its bare levels, the dipole and the work may therefore be far from a real surface's, and so may the line-up where the crystals hardly bond."]}, "run_times": ["structure search with the learned potential PET-MAD and D3 (264 atoms): 923 s on 16 vCPUs (AMD EPYC).", "r²SCAN+rVV10 potentials and edges of a bulk crystal in our DFT code, 2 runs (6 to 12 atoms): 5 to 7 s each on 16 vCPUs (Intel Xeon).", "HSE06 band edges of a bulk crystal in our DFT code, 2 runs (6 to 12 atoms): 6 to 13 s each on 16 vCPUs (AMD EPYC).", "r²SCAN+rVV10 relaxation of a slab in our DFT code, 3 runs (96 to 264 atoms): 90 to 1,782 s each on 16 vCPUs (AMD EPYC).", "r²SCAN+rVV10 single point of a slab in our DFT code, 3 runs (96 to 264 atoms): 32 to 320 s each on 16 vCPUs (AMD EPYC, Intel Xeon)."]}